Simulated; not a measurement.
{"formula": "Bi11Sb", "space_group": "Cm", "property": "plasma frequency and Fermi velocity", "method": {"name": "r²SCAN+rVV10", "program": "The DFT code and BoltzTraP2 26.3.1", "known_error": "In our tests on 28 metals, its plasma frequencies missed the measured ones by 13% in the median and were mostly too high, most of all in the magnets Fe and FeSn, at 1.7 and 2.6 times the measured."}, "notes": ["The sums over the Fermi surface are at 300 K, without spin–orbit coupling. The plasma frequency is Drude's, unscreened. All electrons are taken to have one mean free path λ, which isn't calculated. Correlations that make electrons heavier are left out."], "caution": "Some of these results are doubtful; see the notes after them.", "structure": {"cell": {"a": 7.796, "b": 13.516, "c": 8.413, "beta": 108.07}, "sites": [["Bi", "2a", 0, 0, 0], ["Bi", "2a", 0.241, 0, 0.6989], ["Bi", "2a", 0.5072, 0, 0.4966], ["Bi", "4b", 0.0036, 0.1657, 0.4954], ["Bi", "4b", 0.0097, 0.3365, 1.0012], ["Bi", "4b", 0.2393, 0.3322, 0.6989], ["Bi", "4b", 0.2403, 0.1665, 0.2012], ["Sb", "2a", 0.7399, 0, 0.197]], "relaxed_in": "r²SCAN+rVV10", "starting_structure": "a guess, made by putting other elements into another crystal's structure, and relaxing or resizing it with learned potentials"}, "values": {"plasma_frequency_eV": 1.84, "rms_fermi_velocity_1e5_m_per_s": 7.71, "resistivity_times_mean_free_path_1e-16_ohm_m2": 117, "lowest_plasma_frequency_eV": 1.79, "highest_plasma_frequency_eV": 1.89, "resistivity_times_mean_free_path_along_best_axis_1e-16_ohm_m2": 115, "resistivity_times_mean_free_path_along_worst_axis_1e-16_ohm_m2": 122}, "ground_state": {"method": "r²SCAN+rVV10", "program": "dft", "energy_above_hull_meV_per_atom": 4, "magnetic_order": "none"}, "notes_on_the_results": {"notes": ["The plasma frequency is 1.89 eV along b, 1.84 at 10° from the normal to the bc plane and 1.79 at 10° from c, with a root mean square of 1.84. On their own k-mesh, these sums have 0.077 states per eV and atom at the Fermi level.", "The resistivity times λ is 122 × 10⁻¹⁶ Ω m² at 17° from a and 115 across that direction, with a harmonic mean of 117.", "These figures aren't quite converged: between the two densest k-meshes that were used, the lowest, the middle and the highest plasma frequency differ by 0.04, 0.09 and 0.12 eV, and their root mean square by 5%.", "A check of the slopes at some points suggests that the interpolation makes the plasma frequency about 5% too low."]}, "run_times": {"this_property": ["r²SCAN+rVV10 single point with band energies, 17 runs (12 atoms, 4×4×4 k-mesh): from 13 s (bands at 55 k-points) to 3.1 min (bands at 1,539 k-points) on 16 vCPUs (AMD EPYC), summing to 32 min.", "BoltzTraP2, band interpolation and Boltzmann transport, 4 runs (12 atoms): from 4 s (5 bands, 160 irreducible k-points) to 13 s (6 bands, 1,152 irreducible k-points) on 4 vCPUs (AMD EPYC), summing to 31 s.", "BoltzTraP2, band interpolation and Boltzmann transport, 2 runs (12 atoms, 6 bands): 38 s (3,314 irreducible k-points) and 3.7 min (9,232 irreducible k-points) on 32 vCPUs.", "Together these used 11 vCPU-hours."]}}